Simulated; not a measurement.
{"series": "Paramagnetic interstitials in wurtzite AlN, at the charge +2", "what_changes": "what is there (a small v is a vacancy)", "about": "These values are gathered from the members' own records, and the series may have further members that aren't given here. A pair of members is compared in the methods that have both. The methods disagree on it if two put it in opposite orders, each by more than any stated margin, and it's otherwise too close to tell if one is within that margin. Signs are counted likewise. A percentage is null where the mean size is within the margin. Agreement between methods doesn't show that they're right.", "quantities": [{"quantity": "the principal hyperfine coupling of ²⁷Al, for the shell and along the axis where it's largest in HSE06, in MHz", "methods_and_checks": ["These are calculated by DFT in VASP, in HSE06, a dielectric-dependent PBE0, r²SCAN and PBEsol, all at HSE06's static structure, with no spin–orbit coupling. Even in the hybrids, a small isotropic part can be off by tens of per cent or more for that reason, as each record's tests on radicals show. Each cell has one k-point. For the same spin density a coupling goes as 1/S. Against measured couplings, HSE06's median error in size was 7% for nuclei other than transition-metal guests' own, which passed our check, and 39% for those, which missed it: d³ and d⁵ ions were too small, and the d⁷ and d⁸ ions of Co, Ni and Cu too large."], "members": [{"member": "Al_i, S = 1/2", "note": "never the lowest charge", "HSE06": 1127.0, "DD-PBE0": 1125.0, "r²SCAN": 1100.0, "PBEsol": 1035.0}, {"member": "N_i, S = 1/2", "HSE06": 65.3, "DD-PBE0": 65.9, "r²SCAN": 72.4, "PBEsol": 74.9}], "agreement": {"margin": 1.0, "all methods": {"on_each_member's_sign": {"agree": 2, "disagree": 0}, "on_each_pair's_order": {"agree": 1, "disagree": 0}}, "DD-PBE0 against HSE06": {"on_each_member's_sign": {"agree": 2, "disagree": 0}, "on_each_pair's_order": {"agree": 1, "disagree": 0}, "mean_difference": -0.7, "mean_absolute_difference_as_percent_of_the_mean_size": 0.2, "mean_absolute_difference_in_changes_between_members_as_percent_of_their_mean_size": 0.2}, "r²SCAN against HSE06": {"on_each_member's_sign": {"agree": 2, "disagree": 0}, "on_each_pair's_order": {"agree": 1, "disagree": 0}, "mean_difference": -9.95, "mean_absolute_difference_as_percent_of_the_mean_size": 2.9, "mean_absolute_difference_in_changes_between_members_as_percent_of_their_mean_size": 3.2}, "PBEsol against HSE06": {"on_each_member's_sign": {"agree": 2, "disagree": 0}, "on_each_pair's_order": {"agree": 1, "disagree": 0}, "mean_difference": -41.2, "mean_absolute_difference_as_percent_of_the_mean_size": 8.5, "mean_absolute_difference_in_changes_between_members_as_percent_of_their_mean_size": 9.6}}}, {"quantity": "the principal hyperfine coupling of ¹⁴N, for the shell and along the axis where it's largest in HSE06, in MHz", "methods_and_checks": ["These are calculated by DFT in VASP, in HSE06, a dielectric-dependent PBE0, r²SCAN and PBEsol, all at HSE06's static structure, with no spin–orbit coupling. Even in the hybrids, a small isotropic part can be off by tens of per cent or more for that reason, as each record's tests on radicals show. Each cell has one k-point. For the same spin density a coupling goes as 1/S. Against measured couplings, HSE06's median error in size was 7% for nuclei other than transition-metal guests' own, which passed our check, and 39% for those, which missed it: d³ and d⁵ ions were too small, and the d⁷ and d⁸ ions of Co, Ni and Cu too large."], "members": [{"member": "Al_i, S = 1/2", "note": "never the lowest charge", "HSE06": 39.0, "DD-PBE0": 38.9, "r²SCAN": 42.6, "PBEsol": 36.5}, {"member": "N_i, S = 1/2", "HSE06": 85.5, "DD-PBE0": 84.6, "r²SCAN": 97.3, "PBEsol": 68.6}], "agreement": {"margin": 1.0, "all methods": {"on_each_member's_sign": {"agree": 2, "disagree": 0}, "on_each_pair's_order": {"agree": 1, "disagree": 0}}, "DD-PBE0 against HSE06": {"on_each_member's_sign": {"agree": 2, "disagree": 0}, "on_each_pair's_order": {"agree": 1, "disagree": 0}, "mean_difference": -0.5, "mean_absolute_difference_as_percent_of_the_mean_size": 0.8, "mean_absolute_difference_in_changes_between_members_as_percent_of_their_mean_size": 1.7}, "r²SCAN against HSE06": {"on_each_member's_sign": {"agree": 2, "disagree": 0}, "on_each_pair's_order": {"agree": 1, "disagree": 0}, "mean_difference": 7.7, "mean_absolute_difference_as_percent_of_the_mean_size": 12.4, "mean_absolute_difference_in_changes_between_members_as_percent_of_their_mean_size": 17.6}, "PBEsol against HSE06": {"on_each_member's_sign": {"agree": 2, "disagree": 0}, "on_each_pair's_order": {"agree": 1, "disagree": 0}, "mean_difference": -9.7, "mean_absolute_difference_as_percent_of_the_mean_size": 15.6, "mean_absolute_difference_in_changes_between_members_as_percent_of_their_mean_size": 31.0}}}]}